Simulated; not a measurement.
{"material": "Fddd Sc₂S₃(001) on Fm-3m MgO(100)", "family": "junctions of semiconductors and insulators", "design": {"substrate": "MgO", "film": "Sc2S3", "fit": 1}, "method": "One abrupt interface between two stoichiometric slabs in vacuum, at 0 K, with the film strained to the substrate. Indices are on the axes of each space group's standard setting. Each crystal was relaxed beforehand in r²SCAN+rVV10 in VASP. The learned potential PET-MAD ranked its faces and endings, and with D3 chose the arrangement, and but for magnetic metals and some other magnets set the film's thinning and inner displacements and each slab's far face, which DFT holds as they are. r²SCAN+rVV10 in our DFT code (PAW, 480 eV, dipole correction) relaxed up to 6 Å on each side of the interface, and the same atoms of each slab alone, for up to three pairs of endings. The values are those of the pair with the highest work of separation less the cost of its two cuts, which is the potential's less what the bare slabs gain in DFT. Band edges are those of the unstrained bulk crystals in HSE06, plus any spin–orbit shift from r²SCAN in VASP, lined up by the atoms' potentials in each slab's middle, and followed to the interface along any field there.", "check_against_measurements": {"summary": "The valence offsets were compared with published measurements on 103 pairs, whatever face was measured, and the conduction offsets on 40, many of them derived from measured gaps. They were 0.91 and 0.93 eV off (root mean square). Half of the valence offsets were within 0.38 eV, but 19 missed by over 1 eV, and the worst by 3.9 eV. Sorted afterwards, those with a face that is said to be made neutral by a partly filled plane, or with a warning of a field, did no better than predicting no change, and those with a gap of over 6 eV were about 1.2 eV off. The work and the dipole are unchecked. About a fifth of the library was added after this comparison: most of its magnets, ordered alloys and semimetals, every crystal of over 24 atoms, and those with Pr, Nd or a noble gas.", "properties": {"valence offset": {"bar": "missed, with a mean error in a change of 0.92 eV, against a bar of 0.35 and 1.76 for predicting no change", "least_change_taken_as_resolved": "0.95 eV"}, "conduction offset": {"bar": "missed, with a mean error in a change of 0.70 eV, against a bar of 0.35 and 1.42 for predicting no change", "least_change_taken_as_resolved": "0.95 eV"}}}, "known_limit": "Our DFT code often warns that a k-mesh, which is shifted off Γ, lacks the crystal's symmetry. For 107 bulk crystals with that warning, the HSE06 gaps were within 0.1 eV of VASP's. Its effect on the slabs is untested.", "warnings": ["Nothing tests how far the two crystals would react in time, or whether this interface could be grown. Other faces, endings or oxygen contents can give very different values."], "substrate": {"formula": "MgO", "space_group": "Fm-3m", "lattice_lengths_A": [4.185, 4.185, 4.185], "face": "(100)", "cells_in_the_ending": 1, "outer_planes_before_relaxing": "MgO, MgO at 2.1 Å", "on_the_relaxed_bare_face": "each element's outermost atom lies at a depth of 0.0 Å for O and 0.0 Å for Mg", "hse06_gap_eV": 6.69, "r2scan_rvv10_gap_without_spin_orbit_coupling_eV": 5.78, "spin_orbit_coupling_included": false, "bare_ionisation_energy_eV": 6.3, "bare_electron_affinity_eV": -0.39}, "film": {"formula": "Sc2S3", "space_group": "Fddd", "lattice_lengths_A": [7.385, 10.382, 22.053], "face": "(001)", "cells_in_the_ending": 1, "outer_planes_before_relaxing": "ScS₂, Sc₂S₂ at 1.8 Å", "on_the_relaxed_bare_face": "each element's outermost atom lies at a depth of 0.0 Å for S and 0.2 Å for Sc", "note": "The lattice lengths are the unstrained crystal's, and the bare levels the strained film's.", "hse06_gap_eV": 1.93, "r2scan_rvv10_gap_without_spin_orbit_coupling_eV": 1.31, "spin_orbit_coupling_included": false, "bare_ionisation_energy_eV": 6.06, "bare_electron_affinity_eV": 4.13}, "fit": "2 cells of Sc₂S₃(001) on 9 of MgO(100), with [1-10] along [01-3], in 78.8 Å² and 242 atoms; the film is strained by +4.3% and −1.5% in the plane and −0.5% along its normal", "values": {"valence_offset_eV": 1.86, "conduction_offset_eV": -2.9, "work_of_separation_J_per_m2": 0.64, "shortest_distance_across_A": 2.13, "interface_dipole_eV": 1.63, "alignment": "straddling (type I), with the lower conduction edge in Sc₂S₃ and the higher valence edge in Sc₂S₃"}, "standard_errors": {}, "definitions": {"valence_offset_eV": "The film's valence edge less the substrate's.", "conduction_offset_eV": "The film's conduction edge less the substrate's.", "work_of_separation_J_per_m2": "The energy to part the interface into two relaxed slabs, with the film still strained.", "shortest_distance_across_A": "The shortest distance between an atom of the substrate and one of the film.", "interface_dipole_eV": "How far joining raises the film's levels against the substrate's, from where a common vacuum level puts them."}, "search": ["the learned potential PET-MAD, with D3's dispersion, relaxed 32 placings, and has a work of separation of 0.79 J/m² for this one", "MgO ends, before relaxing and in one cell of its face, in MgO, MgO at 2.1 Å", "Sc₂S₃ ends, before relaxing and in one cell of its face, in ScS₂, Sc₂S₂ at 1.8 Å"], "other_endings": [], "bonding": "shortest distance across 2.13 Å (Sc–O, the film's atom first); contacts within 1.17 times their covalent radii and 0.7 Å of both atoms' shortest: Sc–O 2.5 per nm² at 2.13 Å, S–Mg 2.5 per nm² at 2.64 Å", "structure": {"cell_A": [[2.959, 5.918, 0.0], [-11.836, 2.959, 0.0], [0.0, 0.0, 53.76]], "symbols": "Mg O Mg O Mg O Mg O Mg O Mg O Mg O Mg O Mg O Mg O Mg O Mg O Mg O Mg O Mg O Mg O Mg O Mg O Mg O Mg O Mg O Mg O Mg O Mg O Mg O Mg O Mg O Mg O Mg O Mg O Mg O Mg O Mg O Mg O Mg O Mg O Mg O Mg O Mg O Mg O Mg O Mg O Mg O Mg O Mg O Mg O Mg O Mg O Mg O Mg O Mg O Mg O Mg O Mg O Mg O Mg O Mg O Mg O Mg O Mg O Mg O Mg O Mg O Mg O Mg O Mg O Mg O Mg O Mg O Mg O Mg O Mg O Mg O Mg O Mg O Mg O Mg O Mg O Mg O Mg O Mg O Sc S S Sc S S Sc S S Sc Sc S S Sc S S Sc S S Sc Sc S S Sc S S Sc S S Sc Sc S S Sc S S Sc S S Sc Sc S S Sc S S Sc S S Sc Sc S S Sc S S Sc S S Sc Sc S S Sc S S Sc S S Sc Sc S S Sc S S Sc S S Sc", "substrate_atoms": 162, "positions_from_the_learned_potential_A": [[-8.88, 2.96, 7.21], [-7.4, 4.44, 7.2], [-7.4, 4.44, 9.3], [-8.88, 2.96, 9.32], [-5.92, 5.92, 11.4], [-7.4, 4.44, 11.41], [-7.4, 4.44, 13.5], [-8.88, 5.92, 13.5], [-8.88, 2.96, 15.59], [-7.4, 4.44, 15.59], [-7.4, 4.44, 17.68], [-5.92, 2.96, 17.68], [-8.88, 2.96, 19.79], [-7.4, 4.43, 19.77], [-7.4, 4.41, 21.9], [-8.86, 2.93, 21.9], [-8.9, 3.0, 24.15], [-7.37, 4.41, 23.92], [-8.88, 5.92, 7.21], [-7.4, 7.4, 7.2], [-7.4, 7.4, 9.3], [-8.88, 5.92, 9.32], [-8.88, 2.96, 11.4], [-7.4, 7.4, 11.41], [-7.4, 7.4, 13.5], [2.96, 5.92, 13.5], [-8.88, 5.92, 15.59], [-7.4, 7.4, 15.59], [-7.4, 7.4, 17.68], [-5.92, 5.92, 17.68], [-8.88, 5.92, 19.8], [-7.4, 7.4, 19.77], [-7.4, 7.41, 21.92], [-8.87, 5.92, 21.87], [-8.87, 5.92, 24.03], [-7.36, 7.36, 23.98], [-5.92, 2.96, 7.21], [-4.44, 4.44, 7.2], [-4.44, 4.44, 9.3], [-5.92, 2.96, 9.32], [-2.96, 5.92, 11.4], [-4.44, 4.44, 11.41], [-4.44, 4.44, 13.5], [-5.92, 5.92, 13.5], [-5.92, 2.96, 15.59], [-4.44, 4.44, 15.59], [-4.44, 4.44, 17.68], [-2.96, 2.96, 17.68], [-5.92, 2.95, 19.78], [-4.44, 4.43, 19.76], [-4.44, 4.42, 21.83], [-5.94, 2.92, 21.86], [-5.85, 3.0, 24.18], [-4.4, 4.44, 23.79], [-5.92, 5.92, 7.21], [-4.44, 7.4, 7.2], [-4.44, 7.4, 9.3], [-5.92, 5.92, 9.32], [-5.92, 2.96, 11.4], [-4.44, 7.4, 11.41], [-4.44, 7.4, 13.5], [-8.88, 2.96, 13.5], [-5.92, 5.92, 15.59], [-4.44, 7.4, 15.59], [-4.44, 7.4, 17.68], [-2.96, 5.92, 17.68], [-5.93, 5.92, 19.78], [-4.45, 7.4, 19.74], [-4.43, 7.4, 21.81], [-5.9, 5.94, 21.85], [-5.94, 5.83, 23.9], [-4.45, 7.23, 24.47], [-2.96, 2.96, 7.21], [-1.48, 4.44, 7.2], [-1.48, 4.44, 9.3], [-2.96, 2.96, 9.32], [-0.0, 5.92, 11.4], [-1.48, 4.44, 11.41], [-1.48, 4.44, 13.5], [-2.96, 5.92, 13.5], [-2.96, 2.96, 15.59], [-1.48, 4.44, 15.59], [-1.48, 4.44, 17.68], [-0.0, 2.96, 17.68], [-2.96, 2.95, 19.77], [-1.48, 4.44, 19.76], [-1.48, 4.46, 21.84], [-2.94, 2.92, 21.84], [-2.98, 3.0, 23.98], [-1.51, 4.44, 23.79], [-2.96, 5.92, 7.21], [-4.44, 1.48, 7.2], [-4.44, 1.48, 9.3], [-2.96, 5.92, 9.32], [-2.96, 2.96, 11.4], [-4.44, 1.48, 11.41], [-4.44, 1.48, 13.5], [-5.92, 2.96, 13.5], [-2.96, 5.92, 15.59], [-4.44, 1.48, 15.59], [-4.44, 1.48, 17.68], [-0.0, 5.92, 17.68], [-2.96, 5.93, 19.77], [-4.44, 1.48, 19.75], [-4.44, 1.48, 21.91], [-2.98, 5.96, 21.84], [-2.93, 5.87, 23.97], [-4.44, 1.48, 23.99], [2.96, 5.92, 7.21], [-10.36, 4.44, 7.2], [-10.36, 4.44, 9.3], [2.96, 5.92, 9.32], [-8.88, 5.92, 11.4], [-10.36, 4.44, 11.41], [-10.36, 4.44, 13.5], [0.0, 2.96, 13.5], [0.0, 0.0, 15.59], [-10.36, 4.44, 15.59], [-10.36, 4.44, 17.68], [-8.88, 2.96, 17.68], [-11.83, 2.96, 19.79], [-10.35, 4.43, 19.77], [-10.35, 4.43, 21.93], [-0.01, 0.03, 21.9], [-8.85, 8.83, 24.15], [-10.39, 4.47, 23.99], [-0.0, 2.96, 7.21], [1.48, 4.44, 7.2], [1.48, 4.44, 9.3], [-0.0, 2.96, 9.32], [2.96, 5.92, 11.4], [1.48, 4.44, 11.41], [1.48, 4.44, 13.5], [0.0, 5.92, 13.5], [-0.0, 2.96, 15.59], [1.48, 4.44, 15.59], [1.48, 4.44, 17.68], [-8.88, 5.92, 17.68], [0.02, 2.96, 19.78], [1.48, 4.44, 19.77], [1.49, 4.47, 21.9], [-0.01, 2.94, 21.85], [0.02, 3.05, 23.91], [1.46, 4.47, 23.92], [-0.0, 5.92, 7.21], [-1.48, 1.48, 7.2], [-1.48, 1.48, 9.3], [-0.0, 5.92, 9.32], [-0.0, 2.96, 11.4], [-1.48, 1.48, 11.41], [-1.48, 1.48, 13.5], [-2.96, 2.96, 13.5], [-0.0, 5.92, 15.59], [-1.48, 1.48, 15.59], [-1.48, 1.48, 17.68], [2.96, 5.92, 17.68], [0.0, 5.92, 19.78], [-1.47, 1.48, 19.75], [-1.48, 1.47, 21.81], [0.03, 5.95, 21.86], [-0.06, 5.88, 24.17], [-1.46, 1.64, 24.47], [-6.64, 3.69, 46.31], [-6.97, 6.1, 46.56], [-3.36, 7.18, 46.56], [-8.86, 5.9, 44.84], [-8.46, 3.33, 44.72], [-4.82, 4.04, 44.72], [-5.16, 6.65, 44.82], [-3.26, 7.1, 43.0], [-7.06, 6.19, 43.0], [-6.64, 3.69, 42.88], [-8.86, 5.9, 41.12], [-4.86, 3.98, 41.06], [-8.42, 3.39, 41.07], [-10.34, 2.95, 39.37], [-7.09, 6.23, 39.28], [-3.22, 7.05, 39.28], [-6.64, 3.68, 39.23], [-8.57, 3.34, 37.53], [-4.71, 4.03, 37.53], [-8.86, 5.91, 37.44], [-10.34, 2.95, 35.66], [-3.23, 6.99, 35.57], [-7.09, 6.3, 35.57], [-5.16, 6.64, 33.87], [-4.7, 4.09, 33.82], [-8.57, 3.28, 33.82], [-4.42, 1.47, 33.73], [-6.94, 6.34, 32.03], [-3.38, 6.94, 32.03], [-10.34, 2.95, 31.98], [-5.13, 6.68, 30.19], [-8.52, 3.27, 30.15], [-4.71, 4.17, 30.09], [-6.62, 3.81, 28.4], [-3.27, 7.06, 28.32], [-6.84, 6.37, 28.27], [-2.94, 4.43, 28.25], [-4.89, 4.25, 26.57], [-8.5, 3.38, 26.68], [-4.97, 6.88, 26.59], [0.76, 5.17, 46.31], [-2.53, 1.66, 46.56], [1.08, 2.75, 46.56], [-4.42, 1.47, 44.84], [-1.06, 4.81, 44.72], [2.58, 5.52, 44.72], [-0.72, 2.21, 44.82], [1.18, 2.66, 43.0], [-2.63, 1.75, 43.0], [0.76, 5.16, 42.88], [-4.42, 1.47, 41.12], [2.54, 5.46, 41.06], [-1.02, 4.87, 41.07], [-2.94, 4.43, 39.37], [-2.65, 1.8, 39.28], [1.22, 2.61, 39.28], [0.76, 5.16, 39.23], [-1.17, 4.82, 37.53], [2.69, 5.51, 37.53], [-4.42, 1.47, 37.44], [-2.94, 4.43, 35.66], [1.2, 2.55, 35.57], [-2.65, 1.86, 35.57], [-0.72, 2.21, 33.87], [2.7, 5.57, 33.82], [-1.17, 4.76, 33.82], [-8.86, 5.91, 33.73], [-2.5, 1.91, 32.03], [1.06, 2.51, 32.03], [-2.94, 4.42, 31.98], [-0.75, 2.17, 30.19], [-1.17, 4.68, 30.09], [2.63, 5.58, 30.15], [0.74, 5.05, 28.4], [0.96, 2.48, 28.27], [-2.61, 1.79, 28.32], [-10.34, 2.95, 28.37], [2.61, 5.48, 26.68], [-1.0, 4.6, 26.57], [-0.92, 1.98, 26.59]], "relaxed_positions_A": [[-8.88, 2.96, 7.21], [-7.4, 4.44, 7.2], [-7.4, 4.44, 9.3], [-8.88, 2.96, 9.32], [-5.92, 5.92, 11.4], [-7.4, 4.44, 11.41], [-7.4, 4.44, 13.5], [-8.88, 5.92, 13.5], [-8.88, 2.96, 15.59], [-7.4, 4.44, 15.59], [-7.4, 4.44, 17.68], [-5.92, 2.96, 17.68], [-8.89, 2.96, 19.78], [-7.4, 4.43, 19.79], [-7.41, 4.41, 21.91], [-8.86, 2.93, 21.93], [-8.91, 3.01, 24.16], [-7.38, 4.4, 23.95], [-8.88, 5.92, 7.21], [-7.4, 7.4, 7.2], [-7.4, 7.4, 9.3], [-8.88, 5.92, 9.32], [-8.88, 2.96, 11.4], [-7.4, 7.4, 11.41], [-7.4, 7.4, 13.5], [2.96, 5.92, 13.5], [-8.88, 5.92, 15.59], [-7.4, 7.4, 15.59], [-7.4, 7.4, 17.68], [-5.92, 5.92, 17.68], [-8.88, 5.92, 19.8], [-7.4, 7.4, 19.79], [-7.4, 7.4, 21.93], [-8.88, 5.92, 21.9], [-8.88, 5.92, 24.04], [-7.35, 7.36, 24.02], [-5.92, 2.96, 7.21], [-4.44, 4.44, 7.2], [-4.44, 4.44, 9.3], [-5.92, 2.96, 9.32], [-2.96, 5.92, 11.4], [-4.44, 4.44, 11.41], [-4.44, 4.44, 13.5], [-5.92, 5.92, 13.5], [-5.92, 2.96, 15.59], [-4.44, 4.44, 15.59], [-4.44, 4.44, 17.68], [-2.96, 2.96, 17.68], [-5.92, 2.96, 19.78], [-4.44, 4.43, 19.78], [-4.44, 4.42, 21.85], [-5.94, 2.92, 21.89], [-5.85, 3.0, 24.13], [-4.42, 4.44, 23.83], [-5.92, 5.92, 7.21], [-4.44, 7.4, 7.2], [-4.44, 7.4, 9.3], [-5.92, 5.92, 9.32], [-5.92, 2.96, 11.4], [-4.44, 7.4, 11.41], [-4.44, 7.4, 13.5], [-8.88, 2.96, 13.5], [-5.92, 5.92, 15.59], [-4.44, 7.4, 15.59], [-4.44, 7.4, 17.68], [-2.96, 5.92, 17.68], [-5.93, 5.92, 19.78], [-4.45, 7.4, 19.76], [-4.44, 7.4, 21.79], [-5.9, 5.94, 21.87], [-5.94, 5.82, 23.91], [-4.46, 7.22, 24.57], [-2.96, 2.96, 7.21], [-1.48, 4.44, 7.2], [-1.48, 4.44, 9.3], [-2.96, 2.96, 9.32], [-0.0, 5.92, 11.4], [-1.48, 4.44, 11.41], [-1.48, 4.44, 13.5], [-2.96, 5.92, 13.5], [-2.96, 2.96, 15.59], [-1.48, 4.44, 15.59], [-1.48, 4.44, 17.68], [0.0, 2.96, 17.68], [-2.96, 2.95, 19.77], [-1.48, 4.44, 19.78], [-1.48, 4.46, 21.85], [-2.93, 2.92, 21.86], [-2.98, 3.01, 23.99], [-1.5, 4.44, 23.83], [-2.96, 5.92, 7.21], [-4.44, 1.48, 7.2], [-4.44, 1.48, 9.3], [-2.96, 5.92, 9.32], [-2.96, 2.96, 11.4], [-4.44, 1.48, 11.41], [-4.44, 1.48, 13.5], [-5.92, 2.96, 13.5], [-2.96, 5.92, 15.59], [-4.44, 1.48, 15.59], [-4.44, 1.48, 17.68], [0.0, 5.92, 17.68], [-2.96, 5.92, 19.77], [-4.44, 1.48, 19.77], [-4.44, 1.48, 21.91], [-2.98, 5.96, 21.86], [-2.93, 5.87, 23.98], [-4.44, 1.48, 24.0], [2.96, 5.92, 7.21], [-10.36, 4.44, 7.2], [-10.36, 4.44, 9.3], [2.96, 5.92, 9.32], [-8.88, 5.92, 11.4], [-10.36, 4.44, 11.41], [-10.36, 4.44, 13.5], [0.0, 2.96, 13.5], [0.0, 0.0, 15.59], [-10.36, 4.44, 15.59], [-10.36, 4.44, 17.68], [-8.88, 2.96, 17.68], [-11.83, 2.96, 19.78], [-10.35, 4.43, 19.79], [-10.35, 4.43, 21.93], [-0.01, 0.03, 21.93], [-8.85, 8.83, 24.15], [-10.4, 4.48, 24.02], [-0.0, 2.96, 7.21], [1.48, 4.44, 7.2], [1.48, 4.44, 9.3], [-0.0, 2.96, 9.32], [2.96, 5.92, 11.4], [1.48, 4.44, 11.41], [1.48, 4.44, 13.5], [0.0, 5.92, 13.5], [0.0, 2.96, 15.59], [1.48, 4.44, 15.59], [1.48, 4.44, 17.68], [-8.88, 5.92, 17.68], [0.02, 2.96, 19.78], [1.48, 4.44, 19.79], [1.49, 4.47, 21.91], [-0.02, 2.94, 21.87], [0.03, 3.06, 23.92], [1.47, 4.48, 23.95], [-0.0, 5.92, 7.21], [-1.48, 1.48, 7.2], [-1.48, 1.48, 9.3], [-0.0, 5.92, 9.32], [-0.0, 2.96, 11.4], [-1.48, 1.48, 11.41], [-1.48, 1.48, 13.5], [-2.96, 2.96, 13.5], [0.0, 5.92, 15.59], [-1.48, 1.48, 15.59], [-1.48, 1.48, 17.68], [2.96, 5.92, 17.68], [0.0, 5.92, 19.78], [-1.47, 1.48, 19.76], [-1.48, 1.48, 21.79], [0.03, 5.96, 21.89], [-0.06, 5.88, 24.13], [-1.46, 1.65, 24.57], [-6.65, 3.69, 46.37], [-6.97, 6.11, 46.61], [-3.36, 7.19, 46.62], [-8.87, 5.91, 44.89], [-8.47, 3.33, 44.78], [-4.83, 4.04, 44.78], [-5.17, 6.65, 44.87], [-3.26, 7.1, 43.05], [-7.07, 6.2, 43.05], [-6.64, 3.69, 42.94], [-8.86, 5.91, 41.17], [-4.86, 3.99, 41.12], [-8.43, 3.39, 41.12], [-10.34, 2.95, 39.42], [-7.1, 6.24, 39.34], [-3.23, 7.06, 39.34], [-6.64, 3.69, 39.28], [-8.57, 3.35, 37.58], [-4.72, 4.03, 37.58], [-8.86, 5.91, 37.49], [-10.34, 2.95, 35.72], [-3.24, 6.99, 35.62], [-7.09, 6.3, 35.62], [-5.17, 6.65, 33.92], [-4.71, 4.1, 33.87], [-8.58, 3.28, 33.87], [-4.43, 1.47, 33.79], [-6.95, 6.35, 32.09], [-3.38, 6.95, 32.09], [-10.34, 2.95, 32.04], [-5.14, 6.69, 30.23], [-8.53, 3.27, 30.21], [-4.72, 4.17, 30.17], [-6.62, 3.81, 28.44], [-3.28, 7.07, 28.38], [-6.85, 6.37, 28.33], [-2.95, 4.43, 28.32], [-4.87, 4.28, 26.65], [-8.5, 3.39, 26.74], [-4.96, 6.89, 26.62], [0.75, 5.17, 46.37], [-2.53, 1.67, 46.61], [1.08, 2.75, 46.62], [-4.43, 1.47, 44.89], [-1.07, 4.81, 44.78], [2.57, 5.52, 44.78], [-0.73, 2.21, 44.87], [1.18, 2.66, 43.05], [-2.63, 1.76, 43.05], [0.75, 5.17, 42.94], [-4.42, 1.47, 41.17], [2.53, 5.47, 41.12], [-1.03, 4.87, 41.12], [-2.95, 4.43, 39.42], [-2.66, 1.8, 39.34], [1.21, 2.62, 39.34], [0.75, 5.17, 39.28], [-1.18, 4.83, 37.58], [2.68, 5.51, 37.58], [-4.42, 1.47, 37.49], [-2.94, 4.43, 35.72], [1.2, 2.56, 35.62], [-2.65, 1.87, 35.62], [-0.73, 2.21, 33.92], [2.69, 5.58, 33.87], [-1.18, 4.76, 33.87], [-8.86, 5.91, 33.79], [-2.51, 1.91, 32.09], [1.06, 2.51, 32.09], [-2.94, 4.43, 32.04], [-0.75, 2.16, 30.23], [-1.17, 4.68, 30.17], [2.64, 5.59, 30.21], [0.73, 5.05, 28.44], [0.95, 2.49, 28.33], [-2.62, 1.79, 28.39], [-10.34, 2.95, 28.41], [2.6, 5.47, 26.74], [-1.02, 4.58, 26.65], [-0.94, 1.97, 26.61]], "largest_force_eV_per_A": 0.034}, "run_times": ["structure search with the learned potential PET-MAD and D3 (242 atoms): 361 s on 16 vCPUs (AMD EPYC).", "r²SCAN+rVV10 potentials and edges of a bulk crystal in our DFT code, 2 runs (2 to 20 atoms): 6 s each on 16 vCPUs (AMD EPYC, Intel Xeon).", "HSE06 band edges of a bulk crystal in our DFT code (2 atoms): 4 s on 16 vCPUs (AMD EPYC).", "HSE06 band edges of a bulk crystal in our DFT code (20 atoms): 10 s on 60 vCPUs (AMD EPYC).", "r²SCAN+rVV10 relaxation of a slab in our DFT code, 3 runs (80 to 242 atoms): 41 to 1,334 s each on 16 vCPUs (AMD EPYC).", "r²SCAN+rVV10 single point of a slab in our DFT code, 3 runs (80 to 242 atoms): 35 to 357 s each on 16 vCPUs (AMD EPYC)."]}